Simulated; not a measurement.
{"material": "P4₂/mnm ZnF₂(100) on P-4m2 AlInP₂(112) [zincblende (110)]", "family": "junctions of semiconductors and insulators", "design": {"substrate": "AlInP2", "film": "ZnF2", "fit": 1}, "method": "One abrupt interface between two stoichiometric slabs in vacuum, at 0 K, with the film strained to the substrate. Indices are on the axes of each space group's standard setting. Each crystal was relaxed beforehand in r²SCAN+rVV10 in VASP. The learned potential PET-MAD ranked its faces and endings, and with D3 chose the arrangement, and but for magnetic metals and some other magnets set the film's thinning and inner displacements and each slab's far face, which DFT holds as they are. r²SCAN+rVV10 in our DFT code (PAW, 480 eV, dipole correction) relaxed up to 6 Å on each side of the interface, and the same atoms of each slab alone, for up to three pairs of endings. The values are those of the pair with the highest work of separation less the cost of its two cuts, which is the potential's less what the bare slabs gain in DFT. Band edges are those of the unstrained bulk crystals in HSE06, plus any spin–orbit shift from r²SCAN in VASP, lined up by the atoms' potentials in each slab's middle, and followed to the interface along any field there.", "check_against_measurements": {"summary": "The valence offsets were compared with published measurements on 103 pairs, whatever face was measured, and the conduction offsets on 40, many of them derived from measured gaps. They were 0.91 and 0.93 eV off (root mean square). Half of the valence offsets were within 0.38 eV, but 19 missed by over 1 eV, and the worst by 3.9 eV. Sorted afterwards, those with a face that is said to be made neutral by a partly filled plane, or with a warning of a field, did no better than predicting no change, and those with a gap of over 6 eV were about 1.2 eV off. The work and the dipole are unchecked. About a fifth of the library was added after this comparison: most of its magnets, ordered alloys and semimetals, every crystal of over 24 atoms, and those with Pr, Nd or a noble gas.", "properties": {"valence offset": {"bar": "missed, with a mean error in a change of 0.92 eV, against a bar of 0.35 and 1.76 for predicting no change", "least_change_taken_as_resolved": "0.95 eV"}, "conduction offset": {"bar": "missed, with a mean error in a change of 0.70 eV, against a bar of 0.35 and 1.42 for predicting no change", "least_change_taken_as_resolved": "0.95 eV"}}}, "warnings": ["AlInP₂ is a small ordered cell, which stands for a crystal whose mixed atoms are usually disordered. Its gap and band edges may differ from a random one's by a few tenths of an eV.", "Nothing tests how far the two crystals would react in time, or whether this interface could be grown. Other faces, endings or oxygen contents can give very different values."], "caution": "Some of these results are doubtful; see the notes after them.", "substrate": {"formula": "AlInP2", "space_group": "P-4m2", "lattice_lengths_A": [4.0, 4.0, 5.688], "face": "(112)", "cells_in_the_ending": 1, "outer_planes_before_relaxing": "AlInP₂, AlInP₂ at 2.1 Å", "on_the_relaxed_bare_face": "each element's outermost atom lies at a depth of 0.0 Å for P, 0.7 Å for In and 0.7 Å for Al", "hse06_gap_eV": 2.19, "r2scan_rvv10_gap_without_spin_orbit_coupling_eV": 1.84, "spin_orbit_coupling_included": true, "bare_ionisation_energy_eV": 5.84, "bare_electron_affinity_eV": 3.65}, "film": {"formula": "ZnF2", "space_group": "P4_2/mnm", "lattice_lengths_A": [4.683, 4.683, 3.132], "face": "(100)", "cells_in_the_ending": 1, "outer_planes_before_relaxing": "F, Zn at 0.9 Å, F at 1.8 Å, F at 2.3 Å", "on_the_relaxed_bare_face": "each element's outermost atom lies at a depth of 0.0 Å for F and 0.9 Å for Zn", "note": "The lattice lengths are the unstrained crystal's, and the bare levels the strained film's.", "hse06_gap_eV": 6.15, "r2scan_rvv10_gap_without_spin_orbit_coupling_eV": 4.2, "spin_orbit_coupling_included": true, "bare_ionisation_energy_eV": 10.17, "bare_electron_affinity_eV": 4.02}, "fit": "3 cells of ZnF₂(100) on 1 of AlInP₂(112), with [01-1] along [1-10], in 45.4 Å² and 108 atoms; the film is strained by +4.5% and −1.3% in the plane and −2.1% along its normal", "values": {"valence_offset_eV": -4.73, "conduction_offset_eV": -0.77, "work_of_separation_J_per_m2": 1.39, "shortest_distance_across_A": 1.81, "interface_dipole_eV": -0.4, "alignment": "staggered (type II), with the lower conduction edge in ZnF₂ and the higher valence edge in AlInP₂"}, "standard_errors": {}, "definitions": {"valence_offset_eV": "The film's valence edge less the substrate's.", "conduction_offset_eV": "The film's conduction edge less the substrate's.", "work_of_separation_J_per_m2": "The energy to part the interface into two relaxed slabs, with the film still strained.", "shortest_distance_across_A": "The shortest distance between an atom of the substrate and one of the film.", "interface_dipole_eV": "How far joining raises the film's levels against the substrate's, from where a common vacuum level puts them."}, "search": ["the learned potential PET-MAD, with D3's dispersion, relaxed 32 placings, and has a work of separation of 1.46 J/m² for this one", "AlInP₂ ends, before relaxing and in one cell of its face, in AlInP₂, AlInP₂ at 2.1 Å", "ZnF₂ ends, before relaxing and in one cell of its face, in F, Zn at 0.9 Å, F at 1.8 Å, F at 2.3 Å", "AlInP₂'s indices are on its ordered cell's axes, and its (112) is the (110) face of its parent zincblende"], "other_endings": [], "bonding": "shortest distance across 1.81 Å (F–Al, the film's atom first); contacts within 1.17 times their covalent radii and 0.7 Å of both atoms' shortest: F–Al 4.4 per nm² at 1.81–1.82 Å, Zn–P 4.4 per nm² at 2.25–2.30 Å, F–In 2.2 per nm² at 2.31 Å", "structure": {"cell_A": [[5.656, 0.0, 0.0], [0.0, 8.022, 0.0], [0.0, 0.0, 50.4]], "symbols": "P In Al P P In Al P P In Al P P In Al P P In Al P P In Al P P In Al P P In Al P P In Al P F Zn F F Zn F F Zn F F Zn F F Zn F F Zn F F Zn F F Zn F F Zn F F Zn F F Zn F F Zn F F Zn F F Zn F F Zn F F Zn F F Zn F F Zn F F Zn F F Zn F F Zn F F Zn F F Zn F F Zn F", "substrate_atoms": 36, "positions_from_the_learned_potential_A": [[4.18, 5.84, 7.4], [5.26, 7.99, 8.08], [5.23, 3.91, 8.12], [3.98, 2.04, 7.56], [1.39, 3.85, 9.6], [2.83, 5.94, 9.57], [2.82, 1.95, 9.62], [1.42, 0.02, 9.79], [4.22, 1.86, 11.58], [5.63, 3.96, 11.72], [5.64, 7.96, 11.71], [4.2, 6.05, 11.74], [1.41, 7.88, 13.6], [2.83, 1.95, 13.69], [2.83, 5.96, 13.69], [1.41, 4.05, 13.78], [4.24, 5.88, 15.6], [5.66, 7.98, 15.69], [-0.0, 3.97, 15.69], [4.24, 2.05, 15.78], [1.41, 3.89, 17.61], [2.83, 5.98, 17.7], [2.83, 1.97, 17.7], [1.41, 0.06, 17.79], [4.21, 1.88, 19.63], [5.65, 3.95, 19.72], [5.64, 8.0, 19.69], [4.26, 6.07, 19.78], [1.44, 7.9, 21.54], [2.84, 1.97, 21.81], [2.83, 5.98, 21.68], [1.44, 4.08, 21.78], [4.1, 5.94, 23.64], [5.65, 7.96, 23.58], [0.17, 4.23, 23.79], [4.41, 2.13, 23.78], [3.46, 5.75, 43.0], [4.85, 6.77, 42.07], [4.77, 4.84, 41.17], [3.77, 7.55, 40.6], [2.07, 6.75, 39.72], [0.39, 5.94, 38.82], [3.22, 5.93, 38.32], [4.9, 6.75, 37.42], [4.68, 4.9, 36.5], [3.74, 7.58, 36.05], [2.07, 6.75, 35.13], [0.4, 5.92, 34.21], [3.23, 5.92, 33.76], [4.9, 6.75, 32.84], [4.68, 4.9, 31.92], [3.74, 7.58, 31.46], [2.07, 6.75, 30.55], [0.42, 5.9, 29.59], [3.29, 5.98, 29.15], [4.88, 6.78, 28.2], [4.75, 4.89, 27.25], [3.65, 7.65, 26.7], [2.68, 6.39, 25.42], [0.99, 5.64, 24.6], [5.35, 0.4, 43.0], [1.08, 1.43, 42.07], [1.0, 7.51, 41.17], [0.0, 2.2, 40.6], [3.96, 1.4, 39.72], [2.28, 0.59, 38.82], [5.1, 0.58, 38.32], [1.12, 1.4, 37.42], [0.91, 7.58, 36.5], [5.62, 2.23, 36.05], [3.95, 1.4, 35.13], [2.28, 0.57, 34.21], [5.11, 0.57, 33.76], [1.12, 1.4, 32.84], [0.91, 7.58, 31.92], [5.62, 2.23, 31.46], [3.95, 1.4, 30.55], [2.29, 0.6, 29.57], [5.09, 0.51, 29.21], [1.06, 1.12, 28.15], [0.8, 7.42, 27.26], [5.35, 2.07, 27.04], [3.44, 1.39, 25.69], [1.76, 0.16, 24.9], [1.58, 3.08, 43.0], [2.97, 4.1, 42.07], [2.88, 2.17, 41.17], [1.89, 4.88, 40.6], [0.19, 4.08, 39.72], [4.16, 3.26, 38.82], [1.33, 3.26, 38.32], [3.01, 4.07, 37.42], [2.79, 2.23, 36.5], [1.85, 4.9, 36.05], [0.18, 4.08, 35.13], [4.17, 3.25, 34.21], [1.34, 3.25, 33.76], [3.01, 4.07, 32.84], [2.79, 2.23, 31.92], [1.85, 4.9, 31.46], [0.18, 4.08, 30.55], [4.19, 3.22, 29.58], [1.25, 3.42, 28.92], [3.1, 4.14, 28.32], [2.5, 2.26, 27.15], [2.13, 5.01, 26.86], [0.62, 3.75, 26.86], [1.09, 3.28, 24.99]], "relaxed_positions_A": [[4.18, 5.84, 7.4], [5.26, 7.99, 8.08], [5.23, 3.91, 8.12], [3.98, 2.04, 7.56], [1.39, 3.85, 9.6], [2.83, 5.94, 9.57], [2.82, 1.95, 9.62], [1.42, 0.02, 9.79], [4.22, 1.86, 11.58], [5.63, 3.96, 11.72], [5.64, 7.96, 11.71], [4.2, 6.05, 11.74], [1.41, 7.88, 13.6], [2.83, 1.95, 13.69], [2.83, 5.96, 13.69], [1.41, 4.05, 13.78], [4.24, 5.88, 15.6], [5.66, 7.98, 15.69], [0.0, 3.97, 15.69], [4.24, 2.05, 15.78], [1.41, 3.89, 17.61], [2.83, 5.98, 17.7], [2.83, 1.97, 17.7], [1.41, 0.06, 17.79], [4.21, 1.9, 19.65], [5.65, 3.97, 19.71], [5.64, 8.02, 19.69], [4.26, 6.09, 19.78], [1.43, 7.93, 21.57], [2.84, 2.01, 21.8], [2.82, 6.01, 21.67], [1.41, 4.11, 21.79], [4.07, 5.93, 23.66], [5.57, 7.98, 23.56], [0.17, 4.23, 23.82], [4.39, 2.18, 23.82], [3.49, 5.71, 43.0], [4.88, 6.74, 42.06], [4.79, 4.8, 41.17], [3.8, 7.51, 40.6], [2.1, 6.71, 39.71], [0.42, 5.9, 38.81], [3.24, 5.89, 38.32], [4.92, 6.71, 37.42], [4.7, 4.87, 36.5], [3.76, 7.54, 36.04], [2.09, 6.71, 35.12], [0.42, 5.88, 34.21], [3.25, 5.88, 33.75], [4.92, 6.71, 32.83], [4.7, 4.87, 31.91], [3.76, 7.54, 31.46], [2.09, 6.71, 30.54], [0.41, 5.89, 29.65], [3.31, 5.92, 29.19], [4.87, 6.75, 28.17], [4.81, 4.84, 27.32], [3.66, 7.62, 26.74], [2.65, 6.37, 25.42], [0.89, 5.58, 24.81], [5.37, 0.36, 43.0], [1.11, 1.39, 42.06], [1.02, 7.48, 41.17], [0.03, 2.16, 40.6], [3.98, 1.37, 39.71], [2.3, 0.55, 38.81], [5.13, 0.55, 38.32], [1.15, 1.36, 37.42], [0.93, 7.54, 36.5], [5.65, 2.19, 36.04], [3.98, 1.36, 35.12], [2.31, 0.54, 34.21], [5.14, 0.53, 33.75], [1.15, 1.36, 32.83], [0.93, 7.54, 31.91], [5.65, 2.19, 31.46], [3.98, 1.36, 30.54], [2.29, 0.58, 29.62], [5.11, 0.46, 29.24], [1.09, 1.09, 28.16], [0.87, 7.36, 27.34], [5.41, 2.08, 27.12], [3.3, 1.35, 25.61], [1.72, 0.17, 24.99], [1.6, 3.04, 43.0], [2.99, 4.06, 42.06], [2.9, 2.13, 41.17], [1.91, 4.84, 40.6], [0.21, 4.04, 39.71], [4.19, 3.23, 38.81], [1.36, 3.22, 38.32], [3.03, 4.04, 37.42], [2.82, 2.19, 36.5], [1.87, 4.86, 36.04], [0.2, 4.04, 35.12], [4.19, 3.21, 34.21], [1.37, 3.21, 33.75], [3.03, 4.04, 32.83], [2.82, 2.19, 31.91], [1.87, 4.86, 31.46], [0.2, 4.04, 30.54], [4.19, 3.19, 29.64], [1.3, 3.39, 28.99], [3.15, 4.07, 28.31], [2.54, 2.22, 27.21], [2.18, 4.97, 26.9], [0.67, 3.73, 26.81], [1.15, 3.23, 24.97]], "largest_force_eV_per_A": 0.038}, "notes_on_the_results": {"warnings": ["The joined cell has rearranged, moving an atom of F in ZnF₂ by 2.6 Å, and another search could end elsewhere.", "The crystals have begun to react or mix, and the values include that. These atoms have lost at least half of their shortest bonds to their own crystal, and are bonded to the other: 2 F of ZnF₂ (from Zn to Al)."]}, "run_times": ["structure search with the learned potential PET-MAD and D3 (108 atoms): 220 s on 16 vCPUs (Intel Xeon).", "r²SCAN+rVV10 potentials and edges of a bulk crystal in our DFT code, 2 runs (4 to 6 atoms): 5 s each on 16 vCPUs (AMD EPYC).", "HSE06 band edges of a bulk crystal in our DFT code, 2 runs (4 to 6 atoms): 7 s each on 16 vCPUs (AMD EPYC).", "r²SCAN+rVV10 relaxation of a slab in our DFT code, 3 runs (36 to 108 atoms): 41 to 207 s each on 16 vCPUs (AMD EPYC, Intel Xeon).", "r²SCAN+rVV10 single point of a slab in our DFT code, 3 runs (36 to 108 atoms): 26 to 123 s each on 16 vCPUs (AMD EPYC)."]}